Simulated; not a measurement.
{"formula": "Sr7Al3N2", "space_group": "Cmmm", "property": "orbital make-up of the electronic states", "method": {"name": "r²SCAN, with Löwdin's projections of the states", "program": "our DFT code", "known_error": "In our tests on 61 crystals, our DFT code and VASP agreed within 0.05 eV on a centre and 1 point on a share nine times in ten, but another choice of orbitals often changes a share by 10 to 60% of itself, and typically moves a centre by 0.1 eV, or by 0.3 for an early metal's d and 0.7 for a metal's p."}, "notes": ["Our DFT code projects the states on free atoms' orbitals, made orthogonal by Löwdin's method, and our own script averages over energy, so counts and shares are approximate.", "A shell's centre is the mean energy of the middle 80% of its filled states, over all its element's atoms, and its marks are the means around their 10% and 90% points. Its count includes its share of the bonds, so a formally empty shell has one too.", "What a shell has below the lowest energy that is counted, as in the 2s bands of N, O and F, is left out, so its count can be short.", "Energies are from the Fermi level, and states are counted down to −12 eV. A shell may have gaps between its marks, so its centre is a mean and needn't be a level. Weight in a distant band can pull a mark far out, and the centre too.", "Densities of states are of both spins, and are converged to about 5%, except beside narrow peaks and in dips. Those at the Fermi level are averaged over about 0.1 eV, so beside a steep edge they take in its tail.", "The rest of the states lies in shells that aren't named, such as most elements' outer s, or in no orbital, as between the atoms. Most metals' empty p shells aren't projected on, so their neighbours' counts and shares take in part of that weight.", "The empty d shell of Sr is projected on for the shares, and not for the counts.", "The d shell of Sr is wide enough to take in part of the neighbours' states, so its weight at the Fermi level can be too high.", "The remaining notes are on the crystal's structure and ground state.", "r²SCAN can give a metal moments that are too large, or that the real one lacks, and can choose the wrong order."], "caution": "The crystal's structure or ground state is in some doubt; see the notes after the results.", "structure": {"cell": {"a": 5.069, "b": 25.958, "c": 5.332}, "sites": [["Sr", "2a", 0, 0, 0], ["Sr", "4i", 0, 0.1985, 0], ["Sr", "4i", 0, 0.4021, 0], ["Sr", "4j", 0, 0.1037, 0.5], ["Al", "2c", 0.5, 0, 0.5], ["Al", "4j", 0, 0.2808, 0.5], ["N", "4i", 0, 0.104, 0]], "relaxed_in": "r²SCAN", "starting_structure": "a guess, made by putting other elements into a structure that a learned potential had relaxed, and scaling its cell"}, "values": {"filled_shells": {"Al 3p": {"electrons_per_atom": 3.0, "centre_eV": -0.92, "lower_mark_eV": -2.9, "upper_mark_eV": -0.2}, "N 2p": {"electrons_per_atom": 4.9, "centre_eV": -1.49, "lower_mark_eV": -2.3, "upper_mark_eV": -0.7}}, "states_at_the_fermi_level_per_eV_per_atom": 0.49, "mean_states_per_eV_per_atom_in_ranges_from_the_fermi_level": {"−1.5 to 0 eV": 0.82, "−0.3 to 0 eV": 0.64, "0 to 0.3 eV": 0.43, "0 to 1.5 eV": 0.27}, "shares_at_the_fermi_level_percent": {"Al 3p": 45, "Sr 4d": 44, "N 2p": 3, "the rest": 7}, "states_at_the_fermi_level_per_eV_per_atom_of_its_element": {"Sr 4d": 0.37, "Al 3p": 0.89, "N 2p": 0.094}}, "ground_state": {"method": "r²SCAN", "program": "our DFT code", "energy_above_hull_meV_per_atom": 182, "magnetic_order": "antiferromagnetic"}, "notes_on_the_results": {"notes": ["Within 1.5 eV of the Fermi level the density of states, per eV and atom and averaged over about 0.1 eV, is highest (1.01) at −0.90 eV. It stays above half of that from −2.38 to −0.03 eV, which reaches beyond those 1.5 eV. Within 1.5 eV of the Fermi level it is lowest (0.10) at +0.80 eV.", "The remaining notes are on the crystal's structure and ground state.", "In its magnetic order, a distortion shifts atoms by up to 0.01 Å, which is averaged out in the structure that is given."]}, "run_times": {"this_property": ["Our DFT code, r²SCAN single point with density of states, 2 runs (24 atoms, 84 k-points, 455-point k-mesh for the density of states, spin-polarised): 10 to 12 min each on 16 vCPUs (AMD EPYC).", "Of these, the runs added for the analysis of the shells (methods run: r²SCAN) used 2.8 vCPU-hours.", "Of these, the runs added for the analysis of the Fermi level (methods run: r²SCAN) used 3.1 vCPU-hours.", "A calculation may also rest on runs that weren't added for it."]}}